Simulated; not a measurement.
{"formula": "Cs3K2AgBi2", "space_group": "R-3m", "property": "orbital make-up of the electronic states", "method": {"name": "r²SCAN+rVV10, with Löwdin's projections of the states", "program": "our DFT code", "known_error": "In our tests on 61 crystals, our DFT code and VASP agreed within 0.05 eV on a centre and 1 point on a share nine times in ten, but another choice of orbitals often changes a share by 10 to 60% of itself, and typically moves a centre by 0.1 eV, or by 0.3 for an early metal's d and 0.7 for a metal's p."}, "notes": ["Our DFT code projects the states on free atoms' orbitals, made orthogonal by Löwdin's method, and our own script averages over energy, so counts and shares are approximate.", "A shell's centre is the mean energy of the middle 80% of its filled states, over all its element's atoms, and its marks are the means around their 10% and 90% points. Its count includes its share of the bonds, so a formally empty shell has one too.", "The shares of the highest filled and the lowest empty state are means over any states that are degenerate with them. Those within 0.3 eV can differ, since a flatter band nearby can outweigh that state.", "The empty d shell of Cs isn't projected on, so the other atoms' shares take in part of that weight.", "These states are calculated without spin–orbit coupling, which would split Bi 6p and Cs 5p.", "The remaining notes are on the crystal's structure and ground state.", "With spin–orbit coupling a gap in r²SCAN+rVV10 is usually too narrow, so it needn't be nearer the real one than the gap without."], "caution": "Some of these results are doubtful; see the notes after them.", "values": {"filled_shells": {"Cs 5p": {"electrons_per_atom": 6.0, "centre_eV": -9.91, "lower_mark_eV": -10.3, "upper_mark_eV": -9.4}, "K 3p": {"electrons_per_atom": 6.0, "centre_eV": -14.9, "lower_mark_eV": -14.9, "upper_mark_eV": -14.9}, "Ag 4d": {"electrons_per_atom": 9.9, "centre_eV": -4.06, "lower_mark_eV": -4.2, "upper_mark_eV": -4.0}, "Bi 6s": {"electrons_per_atom": 1.8, "centre_eV": -9.36, "lower_mark_eV": -10.1, "upper_mark_eV": -8.7}, "Bi 6p": {"electrons_per_atom": 4.6, "centre_eV": -0.62, "lower_mark_eV": -2.1, "upper_mark_eV": -0.2}}, "shares_within_0.3_eV_of_the_valence_band_top_percent": {"Bi 6p": 85, "Ag 4d": 3, "the rest": 12}, "shares_within_0.3_eV_of_the_conduction_band_bottom_percent": {"Bi 6s": 20, "Bi 6p": 11, "Ag 4d": 2, "the rest": 66}, "shares_of_the_highest_filled_state_percent": {"Bi 6p": 89, "Ag 4d": 3, "the rest": 7}, "shares_of_the_lowest_empty_state_percent": {"Bi 6s": 23, "Bi 6p": 5, "Ag 4d": 3, "the rest": 70}}, "structure": {"cell": {"a": 6.274, "c": 29.746}, "sites": [["Cs", "3a", 0, 0, 0], ["Cs", "6c", 0, 0, 0.1378], ["K", "6c", 0, 0, 0.2846], ["Ag", "3b", 0, 0, 0.5], ["Bi", "6c", 0, 0, 0.4074]], "relaxed_in": "r²SCAN+rVV10", "starting_structure": "a guess, made by putting other elements into another crystal's structure, and relaxing or resizing it with learned potentials"}, "ground_state": {"method": "r²SCAN+rVV10", "program": "our DFT code", "energy_above_hull_meV_per_atom": 0, "magnetic_order": "none"}, "notes_on_the_results": {"notes": ["Energies are from the valence-band top, and states are counted down to −12 eV, or −17 for Cs 5p, K 3p, Bi 6s and Bi 6p. A shell may have gaps between its marks, so its centre is a mean and needn't be a level. Weight in a distant band can pull a mark far out, and the centre too.", "The highest energy at which Cs 5p holds most of the states is −9.51 eV, with no empty range between that and the next filled states. The highest energy at which K 3p holds most of the states is −14.86 eV, and the next band begins 4.45 eV above that.", "The rest of the states lies in shells that aren't named, such as most elements' outer s, or in no orbital, as between the atoms. At the conduction-band bottom it is so large that the named shells are a poor description. Most metals' empty p shells aren't projected on, so their neighbours' counts and shares take in part of that weight.", "The remaining notes are on the crystal's structure and ground state.", "At its size, the gap in r²SCAN+rVV10 is typically 20 to 40% too narrow, by our tests, and can be under half the real one."]}, "run_times": {"this_property": ["Our DFT code, r²SCAN+rVV10 single point with density of states (8 atoms, 5×5×5 k-mesh, 11×11×11 k-mesh for the density of states): 39 s on 16 vCPUs (Intel Xeon)."]}}